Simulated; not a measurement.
{"series": "Thermal ALD on C54-TiSi₂(131) from Ti(N(CH3)2)2Cl2", "what_changes": "the co-reactant", "about": "These values are gathered from the members' own records, and the series may have further members that aren't given here. A pair of members is compared in the methods that have both. The methods disagree on it if two put it in opposite orders, each by more than any stated margin, and it's otherwise too close to tell if one is within that margin. Signs are counted likewise. A percentage is null where the mean size is within the margin. Agreement between methods doesn't show that they're right.", "quantities": [{"quantity": "the lowest temperature at which the film grows, limited or not, in K", "methods_and_checks": ["Our own mean-field simulations of thermal ALD on one face of the film, every 25 °C from 50 to 650 °C, with rate constants from plane-wave DFT: rev-vdW-DF2's structures and vibrations, and each functional's single points. Doses are 10 Pa of the precursor for 2 s and 100 Pa of each co-reactant for 10 s. optB88-vdW is close kin to rev-vdW-DF2, and RPBE has no dispersion, which can give a molecule a false barrier to landing. The model has only the film's own surface and buries free carbon only where a quantity says so, so it can miss the decomposition that ends a real window. It assumes that by-products never return, so that an uphill cycle can run, that a dose of Si or B limits itself, and that just one layer of a compound film can react in a cycle, and mixes freely. It also assumes that H and a co-reactant's own species don't crowd the precursor's, though in DFT's layers they do. Many windows rest on that, so a note gives rev-vdW-DF2's value with shared crowding where it differs. Each cycle has its own list of steps, whose choice can change a carbon-bearing precursor's growth hundreds of times, and decide whether there is any. A full layer can jam, since a step's products need their whole size in it, which can give a false lack of growth. Growth can be very sensitive to those sizes: making one residue 7% smaller cut one cycle's a hundredfold, and giving fragments that differ only in H their own sizes, in place of one, moved some onsets by over 200 K, in several functionals alike. Growth counts as the film's where it's near its composition, the precursor doesn't go on depositing with its residues, and no one foreign solid stays favoured, with over one atom a nm² of its foreign elements on the face, through all the doses (in unlimited growth, the precursor's) of the last cycle, or of most of the last ones where they swing. One usually is after some dose, so a real film may be impure. Growth doesn't count as self-limited where a longer dose of the precursor, or of a co-reactant with Al or Zn, was found to raise the deposit steeply, to several layers. All four functionals put every checked deposition from a halide, a carbonyl or RuO4 too far uphill, by about half of its enthalpy's mean size, so a lack of growth, or etching, may be false even where they agree. This model missed our pass mark against published processes (70% of each outcome right, and temperatures within 50 K, better than guessing their median and 75% in order). So did an earlier version, whose cases guided its changes. It ran at its own doses, on flat faces, and is fitted to no case, but wasn't built blind to any. Growth counted, self-limited or not, at any temperature that the paper tried, unless one foreign solid stayed favoured. The figures are rev-vdW-DF2's. Its new cases are too few for a pass. Of 6 processes that grew the metal, it grew it in 3, but all of those are just old cases with one more dose. In 6 that grew an oxide or a nitride, it grew no metal, but nothing else either. For 7 precursors, its temperatures of decomposition were a mean 219 K from the published ones (42% of the absolute temperature; +162 K with its sign), or 120 K (23%; +40 K) if their carbon can become graphite, against 85 K for guessing their median. Many of the published ones are only upper bounds, and one is disputed. On the old cases, which are no test of the changes, it grew the metal in 19 of the 24 that did (RPBE in 4, and rev-vdW-DF2 in 2 if every adsorbate crowds every other), and wrongly in 3 of the 11 that didn't. It was off by 78 K (16%; +58 K) in 18 lowest reported temperatures of growth, against 47 K for guessing, and by 267 K (50%; +255 K) in 8 of decomposition, or 126 K (24%; +37 K) with graphite, against 86 K. Temperatures outside 50 to 650 °C count as those ends, and without graphite 9 of the 15 precursors didn't decompose below 650 °C. Most of the processes that grew the metal burn the ligands of Ru, Rh or Ir, and none confirms the model's growth from a chloride, or of a silicide or an aluminide. The model also missed our pass mark on published processes for Co, Cu, Ni, Pt, W and four nitrides, with no silicide or aluminide among them. They were listed beforehand, but the model was then changed after runs on closely related cycles, and a few weren't calculated. In rev-vdW-DF2 it grew the metal in 13 of 15 that did (7 if every adsorbate crowds every other, and 4 in RPBE), though two of those were only a Cu precursor's own decomposition. The count stayed at 13 until more of nitrogen's steps were added, which made it 14, but that came after these results had been seen, so the gain is no test. It grew the metal in just 2 of 12 more that had been set aside as poorer tests. It grew a conducting nitride in 2 of 10 that did, and only from 450 °C. Of 28 that gave an oxide, another nitride or nothing, it wrongly grew the conductor in 11 (4 with that crowding), and nothing in 14. With O₂ or O₃ as the only co-reactant, all 12 processes of Co, Cu, Ni and W really gave oxides, but it gave the metal in 7. It was off by a mean 122 K (23% of the absolute temperature; +89 K with its sign) in 11 lowest reported temperatures of growth, most of all on the nitrides, against 79 K for guessing their median. In 11 temperatures of decomposition, many only bounds and none on Cu or Ni, it was off by 264 K (51%; +264 K), or 135 K (26%; +84 K) with graphite, against 66 K. Those figures count as 650 °C the 2 that didn't grow below that, and the 7 that didn't decompose (1 with graphite)."], "members": [{"member": "Si2Cl6 and then H2", "note": "None up to 923 K in rev-vdW-DF2, r²SCAN+rVV10, optB88-vdW and RPBE. Any metal from the precursor by itself grows at this compound face's rates, though it would soon cover the face, so such growth may be false. The precursor's carbon has no sink in the model's main runs, so any that stays shuts the face, and limits the growth by assumption. A lack of deposition by the precursor alone, or a window's upper end, is therefore no sign that it's stable. In the other limit, if its carbon can also become graphite with no barrier, which may be too easy, the precursor alone first goes on depositing at 500 °C in rev-vdW-DF2. Only bare C atoms and chains become graphite, so any other fragments can jam the face, and delay that by over 100 K. "}, {"member": "Si2H6", "note": "None up to 923 K in rev-vdW-DF2, r²SCAN+rVV10, optB88-vdW and RPBE. The cycles already deposit from 648 K in rev-vdW-DF2 (solid SiC) and 748 K in optB88-vdW (solid C), and only the favouring of that solid keeps this from counting. How much of it would form wasn't calculated. Any metal from the precursor by itself grows at this compound face's rates, though it would soon cover the face, so such growth may be false. The precursor's carbon has no sink in the model's main runs, so any that stays shuts the face, and limits the growth by assumption. A lack of deposition by the precursor alone, or a window's upper end, is therefore no sign that it's stable. In the other limit, if its carbon can also become graphite with no barrier, which may be too easy, the precursor alone first goes on depositing at 500 °C in rev-vdW-DF2. Only bare C atoms and chains become graphite, so any other fragments can jam the face, and delay that by over 100 K. Near or below the simulated amounts of Si*, DFT's layers rebuild the face or react, so their saturation is unsure, and a real face may go on reacting."}, {"member": "Si3H8", "note": "None up to 923 K in rev-vdW-DF2, r²SCAN+rVV10, optB88-vdW and RPBE. The cycles already deposit from 773 K in optB88-vdW (solid C), and only the favouring of that solid keeps this from counting. How much of it would form wasn't calculated. Any metal from the precursor by itself grows at this compound face's rates, though it would soon cover the face, so such growth may be false. The precursor's carbon has no sink in the model's main runs, so any that stays shuts the face, and limits the growth by assumption. A lack of deposition by the precursor alone, or a window's upper end, is therefore no sign that it's stable. In the other limit, if its carbon can also become graphite with no barrier, which may be too easy, the precursor alone first goes on depositing at 500 °C in rev-vdW-DF2. Only bare C atoms and chains become graphite, so any other fragments can jam the face, and delay that by over 100 K. "}, {"member": "SiCl4 and then H2", "note": "None up to 923 K in rev-vdW-DF2, r²SCAN+rVV10, optB88-vdW and RPBE. With shared crowding, 898 K. The cycles already deposit from 648 K in rev-vdW-DF2 (solid TiN), 698 K in r²SCAN+rVV10 (solid TiN) and 673 K in optB88-vdW (solid TiN), and only the favouring of that solid keeps this from counting. How much of it would form wasn't calculated. Any metal from the precursor by itself grows at this compound face's rates, though it would soon cover the face, so such growth may be false. The precursor's carbon has no sink in the model's main runs, so any that stays shuts the face, and limits the growth by assumption. A lack of deposition by the precursor alone, or a window's upper end, is therefore no sign that it's stable. In the other limit, if its carbon can also become graphite with no barrier, which may be too easy, the precursor alone first goes on depositing at 500 °C in rev-vdW-DF2. Only bare C atoms and chains become graphite, so any other fragments can jam the face, and delay that by over 100 K. Near or below the simulated amounts of N*, DFT's layers rebuild the face or react, so their saturation is unsure, and a real face may go on reacting."}, {"member": "SiH2Cl2", "note": "None up to 923 K in rev-vdW-DF2, r²SCAN+rVV10, optB88-vdW and RPBE. The cycles already deposit from 748 K in rev-vdW-DF2 (solid SiC), 698 K in optB88-vdW (solid SiC) and 898 K in RPBE (solid SiC), and only the favouring of that solid keeps this from counting. How much of it would form wasn't calculated. Any metal from the precursor by itself grows at this compound face's rates, though it would soon cover the face, so such growth may be false. The precursor's carbon has no sink in the model's main runs, so any that stays shuts the face, and limits the growth by assumption. A lack of deposition by the precursor alone, or a window's upper end, is therefore no sign that it's stable. In the other limit, if its carbon can also become graphite with no barrier, which may be too easy, the precursor alone first goes on depositing at 500 °C in rev-vdW-DF2. Only bare C atoms and chains become graphite, so any other fragments can jam the face, and delay that by over 100 K. Near or below the simulated amounts of Si*, DFT's layers rebuild the face or react, so their saturation is unsure, and a real face may go on reacting."}, {"member": "SiH2I2", "note": "None up to 923 K in rev-vdW-DF2, r²SCAN+rVV10 and optB88-vdW. The cycles already deposit from 648 K in rev-vdW-DF2 (solid SiC) and 648 K in optB88-vdW (solid SiC), and only the favouring of that solid keeps this from counting. How much of it would form wasn't calculated. Any metal from the precursor by itself grows at this compound face's rates, though it would soon cover the face, so such growth may be false. The precursor's carbon has no sink in the model's main runs, so any that stays shuts the face, and limits the growth by assumption. A lack of deposition by the precursor alone, or a window's upper end, is therefore no sign that it's stable. In the other limit, if its carbon can also become graphite with no barrier, which may be too easy, the precursor alone first goes on depositing at 500 °C in rev-vdW-DF2. Only bare C atoms and chains become graphite, so any other fragments can jam the face, and delay that by over 100 K. ", "RPBE": 848.0}, {"member": "SiH3CH3", "note": "None up to 923 K in rev-vdW-DF2, r²SCAN+rVV10, optB88-vdW and RPBE. Any metal from the precursor by itself grows at this compound face's rates, though it would soon cover the face, so such growth may be false. The precursor's carbon has no sink in the model's main runs, so any that stays shuts the face, and limits the growth by assumption. A lack of deposition by the precursor alone, or a window's upper end, is therefore no sign that it's stable. In the other limit, if its carbon can also become graphite with no barrier, which may be too easy, the precursor alone first goes on depositing at 500 °C in rev-vdW-DF2. Only bare C atoms and chains become graphite, so any other fragments can jam the face, and delay that by over 100 K. Near or below the simulated amounts of Si*, DFT's layers rebuild the face or react, so their saturation is unsure, and a real face may go on reacting."}, {"member": "SiH3Cl", "note": "None up to 923 K in rev-vdW-DF2, r²SCAN+rVV10, optB88-vdW and RPBE. The cycles already deposit from 723 K in optB88-vdW (solid SiC), and only the favouring of that solid keeps this from counting. How much of it would form wasn't calculated. Any metal from the precursor by itself grows at this compound face's rates, though it would soon cover the face, so such growth may be false. The precursor's carbon has no sink in the model's main runs, so any that stays shuts the face, and limits the growth by assumption. A lack of deposition by the precursor alone, or a window's upper end, is therefore no sign that it's stable. In the other limit, if its carbon can also become graphite with no barrier, which may be too easy, the precursor alone first goes on depositing at 500 °C in rev-vdW-DF2. Only bare C atoms and chains become graphite, so any other fragments can jam the face, and delay that by over 100 K. Near or below the simulated amounts of Si*, DFT's layers rebuild the face or react, so their saturation is unsure, and a real face may go on reacting."}, {"member": "SiH3N(CH3)2", "note": "None up to 923 K in rev-vdW-DF2, r²SCAN+rVV10, optB88-vdW and RPBE. The cycles already deposit from 798 K in optB88-vdW (solid C), and only the favouring of that solid keeps this from counting. How much of it would form wasn't calculated. Any metal from the precursor by itself grows at this compound face's rates, though it would soon cover the face, so such growth may be false. The precursor's carbon has no sink in the model's main runs, so any that stays shuts the face, and limits the growth by assumption. A lack of deposition by the precursor alone, or a window's upper end, is therefore no sign that it's stable. In the other limit, if its carbon can also become graphite with no barrier, which may be too easy, the precursor alone first goes on depositing at 500 °C in rev-vdW-DF2. Only bare C atoms and chains become graphite, so any other fragments can jam the face, and delay that by over 100 K. Near or below the simulated amounts of Si*, DFT's layers rebuild the face or react, so their saturation is unsure, and a real face may go on reacting."}, {"member": "SiH4", "note": "None up to 923 K in rev-vdW-DF2, r²SCAN+rVV10, optB88-vdW and RPBE. The cycles already deposit from 648 K in rev-vdW-DF2 (solid SiC) and 723 K in optB88-vdW (solid SiC), and only the favouring of that solid keeps this from counting. How much of it would form wasn't calculated. Any metal from the precursor by itself grows at this compound face's rates, though it would soon cover the face, so such growth may be false. The precursor's carbon has no sink in the model's main runs, so any that stays shuts the face, and limits the growth by assumption. A lack of deposition by the precursor alone, or a window's upper end, is therefore no sign that it's stable. In the other limit, if its carbon can also become graphite with no barrier, which may be too easy, the precursor alone first goes on depositing at 500 °C in rev-vdW-DF2. Only bare C atoms and chains become graphite, so any other fragments can jam the face, and delay that by over 100 K. Growth counts as self-limited at 650 °C in optB88-vdW, but may not be saturated, since at up to 100 K less the deposit rises steeply with a longer dose. Near or below the simulated amounts of Si*, DFT's layers rebuild the face or react, so their saturation is unsure, and a real face may go on reacting."}, {"member": "SiH4 and then H2", "note": "None up to 923 K in rev-vdW-DF2, r²SCAN+rVV10 and optB88-vdW. The cycles already deposit from 623 K in rev-vdW-DF2 (solid Si3N4), 673 K in r²SCAN+rVV10 (solid Si3N4) and 673 K in optB88-vdW (solid Si3N4), and only the favouring of that solid keeps this from counting. How much of it would form wasn't calculated. Any metal from the precursor by itself grows at this compound face's rates, though it would soon cover the face, so such growth may be false. The precursor's carbon has no sink in the model's main runs, so any that stays shuts the face, and limits the growth by assumption. A lack of deposition by the precursor alone, or a window's upper end, is therefore no sign that it's stable. In the other limit, if its carbon can also become graphite with no barrier, which may be too easy, the precursor alone first goes on depositing at 500 °C in rev-vdW-DF2. Only bare C atoms and chains become graphite, so any other fragments can jam the face, and delay that by over 100 K. Near or below the simulated amounts of N* and Si*, DFT's layers rebuild the face or react, so their saturation is unsure, and a real face may go on reacting.", "RPBE": 748.0}, {"member": "SiHCl3 and then H2", "note": "None up to 923 K in rev-vdW-DF2, r²SCAN+rVV10, optB88-vdW and RPBE. With shared crowding, 723 K. The cycles already deposit from 698 K in r²SCAN+rVV10 (solid Si3N4), and only the favouring of that solid keeps this from counting. How much of it would form wasn't calculated. Any metal from the precursor by itself grows at this compound face's rates, though it would soon cover the face, so such growth may be false. The precursor's carbon has no sink in the model's main runs, so any that stays shuts the face, and limits the growth by assumption. A lack of deposition by the precursor alone, or a window's upper end, is therefore no sign that it's stable. In the other limit, if its carbon can also become graphite with no barrier, which may be too easy, the precursor alone first goes on depositing at 500 °C in rev-vdW-DF2. Only bare C atoms and chains become graphite, so any other fragments can jam the face, and delay that by over 100 K. Up to 400 °C the film is etched as TiCl4 in only some functionals (350 to 400 °C in rev-vdW-DF2; 325 to 400 °C in optB88-vdW), so that may be their error."}]}, {"quantity": "the width of the film's window of self-limited growth up to 400 °C, in K (25 for each temperature in it)", "methods_and_checks": ["Our own mean-field simulations of thermal ALD on one face of the film, every 25 °C from 50 to 650 °C, with rate constants from plane-wave DFT: rev-vdW-DF2's structures and vibrations, and each functional's single points. Doses are 10 Pa of the precursor for 2 s and 100 Pa of each co-reactant for 10 s. optB88-vdW is close kin to rev-vdW-DF2, and RPBE has no dispersion, which can give a molecule a false barrier to landing. The model has only the film's own surface and buries free carbon only where a quantity says so, so it can miss the decomposition that ends a real window. It assumes that by-products never return, so that an uphill cycle can run, that a dose of Si or B limits itself, and that just one layer of a compound film can react in a cycle, and mixes freely. It also assumes that H and a co-reactant's own species don't crowd the precursor's, though in DFT's layers they do. Many windows rest on that, so a note gives rev-vdW-DF2's value with shared crowding where it differs. Each cycle has its own list of steps, whose choice can change a carbon-bearing precursor's growth hundreds of times, and decide whether there is any. A full layer can jam, since a step's products need their whole size in it, which can give a false lack of growth. Growth can be very sensitive to those sizes: making one residue 7% smaller cut one cycle's a hundredfold, and giving fragments that differ only in H their own sizes, in place of one, moved some onsets by over 200 K, in several functionals alike. Growth counts as the film's where it's near its composition, the precursor doesn't go on depositing with its residues, and no one foreign solid stays favoured, with over one atom a nm² of its foreign elements on the face, through all the doses (in unlimited growth, the precursor's) of the last cycle, or of most of the last ones where they swing. One usually is after some dose, so a real film may be impure. Growth doesn't count as self-limited where a longer dose of the precursor, or of a co-reactant with Al or Zn, was found to raise the deposit steeply, to several layers. All four functionals put every checked deposition from a halide, a carbonyl or RuO4 too far uphill, by about half of its enthalpy's mean size, so a lack of growth, or etching, may be false even where they agree. This model missed our pass mark against published processes (70% of each outcome right, and temperatures within 50 K, better than guessing their median and 75% in order). So did an earlier version, whose cases guided its changes. It ran at its own doses, on flat faces, and is fitted to no case, but wasn't built blind to any. Growth counted, self-limited or not, at any temperature that the paper tried, unless one foreign solid stayed favoured. The figures are rev-vdW-DF2's. Its new cases are too few for a pass. Of 6 processes that grew the metal, it grew it in 3, but all of those are just old cases with one more dose. In 6 that grew an oxide or a nitride, it grew no metal, but nothing else either. For 7 precursors, its temperatures of decomposition were a mean 219 K from the published ones (42% of the absolute temperature; +162 K with its sign), or 120 K (23%; +40 K) if their carbon can become graphite, against 85 K for guessing their median. Many of the published ones are only upper bounds, and one is disputed. On the old cases, which are no test of the changes, it grew the metal in 19 of the 24 that did (RPBE in 4, and rev-vdW-DF2 in 2 if every adsorbate crowds every other), and wrongly in 3 of the 11 that didn't. It was off by 78 K (16%; +58 K) in 18 lowest reported temperatures of growth, against 47 K for guessing, and by 267 K (50%; +255 K) in 8 of decomposition, or 126 K (24%; +37 K) with graphite, against 86 K. Temperatures outside 50 to 650 °C count as those ends, and without graphite 9 of the 15 precursors didn't decompose below 650 °C. Most of the processes that grew the metal burn the ligands of Ru, Rh or Ir, and none confirms the model's growth from a chloride, or of a silicide or an aluminide. The model also missed our pass mark on published processes for Co, Cu, Ni, Pt, W and four nitrides, with no silicide or aluminide among them. They were listed beforehand, but the model was then changed after runs on closely related cycles, and a few weren't calculated. In rev-vdW-DF2 it grew the metal in 13 of 15 that did (7 if every adsorbate crowds every other, and 4 in RPBE), though two of those were only a Cu precursor's own decomposition. The count stayed at 13 until more of nitrogen's steps were added, which made it 14, but that came after these results had been seen, so the gain is no test. It grew the metal in just 2 of 12 more that had been set aside as poorer tests. It grew a conducting nitride in 2 of 10 that did, and only from 450 °C. Of 28 that gave an oxide, another nitride or nothing, it wrongly grew the conductor in 11 (4 with that crowding), and nothing in 14. With O₂ or O₃ as the only co-reactant, all 12 processes of Co, Cu, Ni and W really gave oxides, but it gave the metal in 7. It was off by a mean 122 K (23% of the absolute temperature; +89 K with its sign) in 11 lowest reported temperatures of growth, most of all on the nitrides, against 79 K for guessing their median. In 11 temperatures of decomposition, many only bounds and none on Cu or Ni, it was off by 264 K (51%; +264 K), or 135 K (26%; +84 K) with graphite, against 66 K. Those figures count as 650 °C the 2 that didn't grow below that, and the 7 that didn't decompose (1 with graphite)."], "members": [{"member": "Si2Cl6 and then H2", "note": "Any metal from the precursor by itself grows at this compound face's rates, though it would soon cover the face, so such growth may be false. The precursor's carbon has no sink in the model's main runs, so any that stays shuts the face, and limits the growth by assumption. A lack of deposition by the precursor alone, or a window's upper end, is therefore no sign that it's stable. In the other limit, if its carbon can also become graphite with no barrier, which may be too easy, the precursor alone first goes on depositing at 500 °C in rev-vdW-DF2. Only bare C atoms and chains become graphite, so any other fragments can jam the face, and delay that by over 100 K. ", "rev-vdW-DF2": 0.0, "r²SCAN+rVV10": 0.0, "optB88-vdW": 0.0, "RPBE": 0.0}, {"member": "Si2H6", "note": "Any metal from the precursor by itself grows at this compound face's rates, though it would soon cover the face, so such growth may be false. The precursor's carbon has no sink in the model's main runs, so any that stays shuts the face, and limits the growth by assumption. A lack of deposition by the precursor alone, or a window's upper end, is therefore no sign that it's stable. In the other limit, if its carbon can also become graphite with no barrier, which may be too easy, the precursor alone first goes on depositing at 500 °C in rev-vdW-DF2. Only bare C atoms and chains become graphite, so any other fragments can jam the face, and delay that by over 100 K. Near or below the simulated amounts of Si*, DFT's layers rebuild the face or react, so their saturation is unsure, and a real face may go on reacting.", "rev-vdW-DF2": 0.0, "r²SCAN+rVV10": 0.0, "optB88-vdW": 0.0, "RPBE": 0.0}, {"member": "Si3H8", "note": "Any metal from the precursor by itself grows at this compound face's rates, though it would soon cover the face, so such growth may be false. The precursor's carbon has no sink in the model's main runs, so any that stays shuts the face, and limits the growth by assumption. A lack of deposition by the precursor alone, or a window's upper end, is therefore no sign that it's stable. In the other limit, if its carbon can also become graphite with no barrier, which may be too easy, the precursor alone first goes on depositing at 500 °C in rev-vdW-DF2. Only bare C atoms and chains become graphite, so any other fragments can jam the face, and delay that by over 100 K. ", "rev-vdW-DF2": 0.0, "r²SCAN+rVV10": 0.0, "optB88-vdW": 0.0, "RPBE": 0.0}, {"member": "SiCl4 and then H2", "note": "Any metal from the precursor by itself grows at this compound face's rates, though it would soon cover the face, so such growth may be false. The precursor's carbon has no sink in the model's main runs, so any that stays shuts the face, and limits the growth by assumption. A lack of deposition by the precursor alone, or a window's upper end, is therefore no sign that it's stable. In the other limit, if its carbon can also become graphite with no barrier, which may be too easy, the precursor alone first goes on depositing at 500 °C in rev-vdW-DF2. Only bare C atoms and chains become graphite, so any other fragments can jam the face, and delay that by over 100 K. Near or below the simulated amounts of N*, DFT's layers rebuild the face or react, so their saturation is unsure, and a real face may go on reacting.", "rev-vdW-DF2": 0.0, "r²SCAN+rVV10": 0.0, "optB88-vdW": 0.0, "RPBE": 0.0}, {"member": "SiH2Cl2", "note": "Any metal from the precursor by itself grows at this compound face's rates, though it would soon cover the face, so such growth may be false. The precursor's carbon has no sink in the model's main runs, so any that stays shuts the face, and limits the growth by assumption. A lack of deposition by the precursor alone, or a window's upper end, is therefore no sign that it's stable. In the other limit, if its carbon can also become graphite with no barrier, which may be too easy, the precursor alone first goes on depositing at 500 °C in rev-vdW-DF2. Only bare C atoms and chains become graphite, so any other fragments can jam the face, and delay that by over 100 K. Near or below the simulated amounts of Si*, DFT's layers rebuild the face or react, so their saturation is unsure, and a real face may go on reacting.", "rev-vdW-DF2": 0.0, "r²SCAN+rVV10": 0.0, "optB88-vdW": 0.0, "RPBE": 0.0}, {"member": "SiH2I2", "note": "Any metal from the precursor by itself grows at this compound face's rates, though it would soon cover the face, so such growth may be false. The precursor's carbon has no sink in the model's main runs, so any that stays shuts the face, and limits the growth by assumption. A lack of deposition by the precursor alone, or a window's upper end, is therefore no sign that it's stable. In the other limit, if its carbon can also become graphite with no barrier, which may be too easy, the precursor alone first goes on depositing at 500 °C in rev-vdW-DF2. Only bare C atoms and chains become graphite, so any other fragments can jam the face, and delay that by over 100 K. ", "rev-vdW-DF2": 0.0, "r²SCAN+rVV10": 0.0, "optB88-vdW": 0.0, "RPBE": 0.0}, {"member": "SiH3CH3", "note": "Any metal from the precursor by itself grows at this compound face's rates, though it would soon cover the face, so such growth may be false. The precursor's carbon has no sink in the model's main runs, so any that stays shuts the face, and limits the growth by assumption. A lack of deposition by the precursor alone, or a window's upper end, is therefore no sign that it's stable. In the other limit, if its carbon can also become graphite with no barrier, which may be too easy, the precursor alone first goes on depositing at 500 °C in rev-vdW-DF2. Only bare C atoms and chains become graphite, so any other fragments can jam the face, and delay that by over 100 K. Near or below the simulated amounts of Si*, DFT's layers rebuild the face or react, so their saturation is unsure, and a real face may go on reacting.", "rev-vdW-DF2": 0.0, "r²SCAN+rVV10": 0.0, "optB88-vdW": 0.0, "RPBE": 0.0}, {"member": "SiH3Cl", "note": "Any metal from the precursor by itself grows at this compound face's rates, though it would soon cover the face, so such growth may be false. The precursor's carbon has no sink in the model's main runs, so any that stays shuts the face, and limits the growth by assumption. A lack of deposition by the precursor alone, or a window's upper end, is therefore no sign that it's stable. In the other limit, if its carbon can also become graphite with no barrier, which may be too easy, the precursor alone first goes on depositing at 500 °C in rev-vdW-DF2. Only bare C atoms and chains become graphite, so any other fragments can jam the face, and delay that by over 100 K. Near or below the simulated amounts of Si*, DFT's layers rebuild the face or react, so their saturation is unsure, and a real face may go on reacting.", "rev-vdW-DF2": 0.0, "r²SCAN+rVV10": 0.0, "optB88-vdW": 0.0, "RPBE": 0.0}, {"member": "SiH3N(CH3)2", "note": "Any metal from the precursor by itself grows at this compound face's rates, though it would soon cover the face, so such growth may be false. The precursor's carbon has no sink in the model's main runs, so any that stays shuts the face, and limits the growth by assumption. A lack of deposition by the precursor alone, or a window's upper end, is therefore no sign that it's stable. In the other limit, if its carbon can also become graphite with no barrier, which may be too easy, the precursor alone first goes on depositing at 500 °C in rev-vdW-DF2. Only bare C atoms and chains become graphite, so any other fragments can jam the face, and delay that by over 100 K. Near or below the simulated amounts of Si*, DFT's layers rebuild the face or react, so their saturation is unsure, and a real face may go on reacting.", "rev-vdW-DF2": 0.0, "r²SCAN+rVV10": 0.0, "optB88-vdW": 0.0, "RPBE": 0.0}, {"member": "SiH4", "note": "Any metal from the precursor by itself grows at this compound face's rates, though it would soon cover the face, so such growth may be false. The precursor's carbon has no sink in the model's main runs, so any that stays shuts the face, and limits the growth by assumption. A lack of deposition by the precursor alone, or a window's upper end, is therefore no sign that it's stable. In the other limit, if its carbon can also become graphite with no barrier, which may be too easy, the precursor alone first goes on depositing at 500 °C in rev-vdW-DF2. Only bare C atoms and chains become graphite, so any other fragments can jam the face, and delay that by over 100 K. Growth counts as self-limited at 650 °C in optB88-vdW, but may not be saturated, since at up to 100 K less the deposit rises steeply with a longer dose. Near or below the simulated amounts of Si*, DFT's layers rebuild the face or react, so their saturation is unsure, and a real face may go on reacting.", "rev-vdW-DF2": 0.0, "r²SCAN+rVV10": 0.0, "optB88-vdW": 0.0, "RPBE": 0.0}, {"member": "SiH4 and then H2", "note": "Any metal from the precursor by itself grows at this compound face's rates, though it would soon cover the face, so such growth may be false. The precursor's carbon has no sink in the model's main runs, so any that stays shuts the face, and limits the growth by assumption. A lack of deposition by the precursor alone, or a window's upper end, is therefore no sign that it's stable. In the other limit, if its carbon can also become graphite with no barrier, which may be too easy, the precursor alone first goes on depositing at 500 °C in rev-vdW-DF2. Only bare C atoms and chains become graphite, so any other fragments can jam the face, and delay that by over 100 K. Near or below the simulated amounts of N* and Si*, DFT's layers rebuild the face or react, so their saturation is unsure, and a real face may go on reacting.", "rev-vdW-DF2": 0.0, "r²SCAN+rVV10": 0.0, "optB88-vdW": 0.0, "RPBE": 0.0}, {"member": "SiHCl3 and then H2", "note": "Any metal from the precursor by itself grows at this compound face's rates, though it would soon cover the face, so such growth may be false. The precursor's carbon has no sink in the model's main runs, so any that stays shuts the face, and limits the growth by assumption. A lack of deposition by the precursor alone, or a window's upper end, is therefore no sign that it's stable. In the other limit, if its carbon can also become graphite with no barrier, which may be too easy, the precursor alone first goes on depositing at 500 °C in rev-vdW-DF2. Only bare C atoms and chains become graphite, so any other fragments can jam the face, and delay that by over 100 K. Up to 400 °C the film is etched as TiCl4 in only some functionals (350 to 400 °C in rev-vdW-DF2; 325 to 400 °C in optB88-vdW), so that may be their error.", "rev-vdW-DF2": 0.0, "r²SCAN+rVV10": 0.0, "optB88-vdW": 0.0, "RPBE": 0.0}], "agreement": {"margin": 25.0, "all methods but RPBE": {"on_each_member's_sign": {"agree": 0, "disagree": 0, "too_close_to_tell": 12}, "on_each_pair's_order": {"agree": 0, "disagree": 0, "too_close_to_tell": 66}}, "all methods": {"on_each_member's_sign": {"agree": 0, "disagree": 0, "too_close_to_tell": 12}, "on_each_pair's_order": {"agree": 0, "disagree": 0, "too_close_to_tell": 66}}, "r²SCAN+rVV10 against rev-vdW-DF2": {"on_each_member's_sign": {"agree": 0, "disagree": 0, "too_close_to_tell": 12}, "on_each_pair's_order": {"agree": 0, "disagree": 0, "too_close_to_tell": 66}, "mean_difference": 0.0, "mean_absolute_difference_as_percent_of_the_mean_size": null, "mean_absolute_difference_in_changes_between_members_as_percent_of_their_mean_size": null}, "optB88-vdW against rev-vdW-DF2": {"on_each_member's_sign": {"agree": 0, "disagree": 0, "too_close_to_tell": 12}, "on_each_pair's_order": {"agree": 0, "disagree": 0, "too_close_to_tell": 66}, "mean_difference": 0.0, "mean_absolute_difference_as_percent_of_the_mean_size": null, "mean_absolute_difference_in_changes_between_members_as_percent_of_their_mean_size": null}, "RPBE against rev-vdW-DF2": {"on_each_member's_sign": {"agree": 0, "disagree": 0, "too_close_to_tell": 12}, "on_each_pair's_order": {"agree": 0, "disagree": 0, "too_close_to_tell": 66}, "mean_difference": 0.0, "mean_absolute_difference_as_percent_of_the_mean_size": null, "mean_absolute_difference_in_changes_between_members_as_percent_of_their_mean_size": null}}}]}